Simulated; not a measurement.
{"subject": "Diffusion of H along the Σ9 (114)[1-10] symmetric tilt boundary of Ir (fcc)", "series": ["Solutes and the host's own atoms diffusing along the Σ9 (114)[1-10] symmetric tilt boundary of Ir (fcc), in which the moving element changes", "Diffusion of H along grain boundaries of Ir (fcc), in which the boundary changes", "Diffusion of H along the Σ9 (114)[1-10] symmetric tilt boundary of metals, in which the host changes"], "method": "Plane-wave PAW r²SCAN, at a cutoff of 570 eV, with no spin–orbit coupling, zero-point energy, tunnelling or entropy. The periodic cell has 200 sites and one defect, 10.9 Å from its images. Its size is fixed, as are the atoms at its second boundary, 11.6 Å away. The perfect crystal's cell has 108 sites, and meshes that are about as dense. A learned potential proposed the defect's forms and the hops between them, some of several atoms at once, within about 4.5 Å of the boundary. An optimiser of ours then relaxed on r²SCAN's forces the forms that might be lowest, and the forms and saddles of the lowest routes, aiming at 0.03 eV/Å, on 4 k-points and with a Gaussian smearing of 0.25 eV. Those runs had no spin. Hops in which atoms pass from site to site in a ring round the cell were left out. Each relaxed hop was traced from end to end, in steps that move no atom by more than about 0.7 Å, so a short one may have no points but its ends and its top. No frequencies were calculated. Each energy is a single point on 21 k-points, with a search for lower electronic states, extrapolated from a smearing of 0.15 eV. There the program solves a few k-points and interpolates to the rest, and the search's trials take a coarser mesh. The other methods are such single points on r²SCAN's deciding structures, on 21 k-points, scaled to their own volume of Ir: PBEsol (480 eV, lengths × 0.9959) and RPBE (480 eV, lengths × 1.011). Lengths, charges and moments are r²SCAN's. A route is a chain of hops that carries H on without end, at least partly along the named direction, and its migration barrier is its highest point over that defect's lowest form. Each activation energy counts from the lowest state in its own cell, so where the boundary binds the mover it can have a higher one than the crystal and still carry more. An activation energy adds the cost of forming that defect from the lowest state of H in the same cell, with the host's atoms taken from or given to the perfect crystal. H was made to travel only as an interstitial.", "known_errors": "In random cases without a gap, a second search, twice as hard and on another potential, changed the easiest direction's value by 0.03 eV on average (2% of the mean value), and by over 0.1 eV in 4 of 32, and the other direction's by 0.02 eV on average (1% of the mean value), and by over 0.1 eV in 3 of 32. In tests, mostly of metals' grain boundaries, a new search in a cell of about twice the area changed the easiest direction's value by 0.15 eV on average (8% of the mean value), and by over 0.1 eV in 7 of 12, and the other direction's by 0.13 eV on average (6% of the mean value), and by over 0.1 eV in 3 of 11. One ordered boundary or interface at 0 K isn't a real one, which is more disordered and has many routes.", "lab_check": "This sort missed its lab check, of activation energies in metals. Differences between guests in one metal were off by 0.41 eV, or 148% of their measured size. Differences between metals' self-diffusion were off by 0.50 eV, or 54% of their measured size. Most guests' measurements are of the triple product, which includes segregation, and were compared with the route's top over the guest in the perfect crystal. The median of three of our higher-energy boundaries stood for a polycrystal. Each was taken in its easiest direction, though a real polycrystal needs the harder ones too.", "clean_boundary": {"method": "r²SCAN", "crystal": "fcc", "sigma": 9, "disorientation_deg": 38.94, "energy_J_m2": 1.63, "excess_volume_A": 0.31, "work_of_separation_J_m2": 4.76, "roomiest_hole_radius_A": 2.07, "roomiest_hole_radius_in_the_bulk_A": 1.92, "repeat_in_coincidence_cells": 1, "found_by": "A search of 18,417 trials on interatomic potentials, ranked by the learned PET-MAD, varied the grains' slide, the boundary's number of atoms and its repeat, at the crystal's composition. r²SCAN relaxed the lowest candidates, and this is the lowest of those that ended soundly, or the simplest that ties with it. Another form lies within 3% of its energy."}, "in_the_perfect_crystal": [{"defect": "H on a site", "searched": {"PET-MAD": {"starts": 5, "forms": 1}, "r²SCAN": {"forms": 1}}, "forms": [{"form": "A", "H": {"neighbours_A": {"Ir": [1.84, 1.84, 1.84]}, "next_atom_beyond_those_A": 2.98, "Voronoi_volume_A3": 12.5, "from_the_nearest_Ir_site_A": 1.27, "Bader_charge_e": -0.08}, "over_the_lowest_form_eV": {"r²SCAN": 0.0}}], "lowest_form_over_the_lowest_state_of_H_here_eV": {"r²SCAN": 0.68, "PBEsol": 0.99, "RPBE": 0.7}}, {"defect": "H as an interstitial", "searched": {"PET-MAD": {"starts": 23, "forms": 2, "paths": 8}, "r²SCAN": {"forms": 2, "paths": 1}}, "forms": [{"form": "A", "H": {"neighbours_A": {"Ir": [1.95, 1.96, 1.96, 1.98, 1.98, 1.98]}, "next_atom_beyond_those_A": 3.32, "Voronoi_volume_A3": 7.6, "Bader_charge_e": -0.02}, "over_the_lowest_form_eV": {"r²SCAN": 0.0}}, {"form": "B", "H": {"neighbours_A": {"Ir": [1.77, 1.77, 1.77, 1.77]}, "next_atom_beyond_those_A": 3.19, "Voronoi_volume_A3": 8.7, "Bader_charge_e": -0.19}, "over_the_lowest_form_eV": {"r²SCAN": 0.16}}], "lowest_form_over_the_lowest_state_of_H_here_eV": {"r²SCAN": 0.0, "PBEsol": 0.0, "RPBE": 0.0}, "main_hops": [{"hop": 1, "between_forms": ["A", "B"], "atoms_that_move_A": [["H", 1.65]], "H_at_the_top": {"neighbours_A": {"Ir": [1.69, 1.7, 1.7]}, "next_atom_beyond_those_A": 2.22, "Voronoi_volume_A3": 8.5, "Bader_charge_e": -0.14}, "top_over_its_two_ends_eV": {"r²SCAN": [0.3, 0.14]}, "top_over_the_lowest_form_eV": {"r²SCAN": 0.3}}], "lowest_route_in_any_direction": {"hops_in_a_repeat": 2, "repeat_A": 2.72, "highest_hop": 1, "migration_barrier_eV": {"r²SCAN": 0.3, "PBEsol": 0.43, "RPBE": 0.31}}}], "at_the_boundary": [{"defect": "H on a site", "searched": {"PET-MAD": {"starts": 35, "forms": 21}, "r²SCAN": {"forms": 4}}, "forms": [{"form": "A", "H": {"height_A": 2.26, "neighbours_A": {"Ir": [1.72, 1.75]}, "next_atom_beyond_those_A": 2.63, "Voronoi_volume_A3": 13.3, "from_the_nearest_Ir_site_A": 1.32, "Bader_charge_e": -0.08}, "over_the_lowest_form_eV": {"r²SCAN": 0.0}}], "lowest_form_over_the_lowest_state_of_H_here_eV": {"r²SCAN": 0.81, "PBEsol": 1.05, "RPBE": 0.79}}, {"defect": "H as an interstitial", "searched": {"PET-MAD": {"starts": 116, "forms": 60, "paths": 407}, "r²SCAN": {"forms": 8, "paths": 5, "further_tops_looked_at": 31}}, "forms": [{"form": "A", "H": {"height_A": 0.75, "neighbours_A": {"Ir": [1.74, 1.96, 2.0, 2.23, 2.26]}, "next_atom_beyond_those_A": 3.11, "Voronoi_volume_A3": 10.5, "Bader_charge_e": -0.07}, "over_the_lowest_form_eV": {"r²SCAN": 0.0}}, {"form": "B", "H": {"height_A": 0.75, "neighbours_A": {"Ir": [1.74, 1.96, 2.01, 2.15, 2.35]}, "next_atom_beyond_those_A": 3.05, "Voronoi_volume_A3": 10.5, "Bader_charge_e": -0.07}, "over_the_lowest_form_eV": {"r²SCAN": 0.0}}, {"form": "C", "H": {"height_A": 0.61, "neighbours_A": {"Ir": [1.78, 1.89, 1.89]}, "next_atom_beyond_those_A": 2.32, "Voronoi_volume_A3": 9.7, "Bader_charge_e": -0.09}, "over_the_lowest_form_eV": {"r²SCAN": 0.11}}, {"form": "D", "H": {"height_A": 1.11, "neighbours_A": {"Ir": [1.86, 1.87, 1.95, 2.02, 2.02]}, "next_atom_beyond_those_A": 2.81, "Voronoi_volume_A3": 8.6, "Bader_charge_e": -0.05}, "over_the_lowest_form_eV": {"r²SCAN": 0.37}}, {"form": "E", "H": {"height_A": 0.11, "neighbours_A": {"Ir": [1.84, 1.9, 1.93, 1.96, 2.21, 2.26]}, "next_atom_beyond_those_A": 3.07, "Voronoi_volume_A3": 8.2, "Bader_charge_e": -0.06}, "over_the_lowest_form_eV": {"r²SCAN": 0.68}}], "lowest_form_over_the_lowest_state_of_H_here_eV": {"r²SCAN": 0.0, "PBEsol": 0.0, "RPBE": 0.0}, "main_hops": [{"hop": 1, "between_forms": ["C", "C"], "atoms_that_move_A": [["H", 2.72]], "H_at_the_top": {"height_A": 0.46, "neighbours_A": {"Ir": [1.77, 1.87, 2.1, 2.13, 2.33]}, "next_atom_beyond_those_A": 2.74, "Voronoi_volume_A3": 9.7, "Bader_charge_e": -0.07}, "top_over_its_two_ends_eV": {"r²SCAN": [0.0, 0.0]}, "top_over_the_lowest_form_eV": {"r²SCAN": 0.12}}, {"hop": 2, "between_forms": ["D", "C"], "atoms_that_move_A": [["H", 3.04]], "H_at_the_top": {"height_A": 0.99, "neighbours_A": {"Ir": [1.71, 1.71, 1.73]}, "next_atom_beyond_those_A": 2.56, "Voronoi_volume_A3": 9.8, "Bader_charge_e": -0.15}, "top_over_its_two_ends_eV": {"r²SCAN": [0.11, 0.37]}, "top_over_the_lowest_form_eV": {"r²SCAN": 0.48}}, {"hop": 3, "between_forms": ["B", "C"], "atoms_that_move_A": [["H", 4.07]], "H_at_the_top": {"height_A": 0.3, "neighbours_A": {"Ir": [1.7, 1.7, 1.73]}, "next_atom_beyond_those_A": 2.43, "Voronoi_volume_A3": 9.5, "Bader_charge_e": -0.15}, "top_over_its_two_ends_eV": {"r²SCAN": [0.78, 0.67]}, "top_over_the_lowest_form_eV": {"r²SCAN": 0.79}}, {"hop": 4, "between_forms": ["D", "E"], "atoms_that_move_A": [["H", 2.91]], "H_at_the_top": {"height_A": 0.82, "neighbours_A": {"Ir": [1.7, 1.7, 1.72]}, "next_atom_beyond_those_A": 2.53, "Voronoi_volume_A3": 9.0, "Bader_charge_e": -0.13}, "top_over_its_two_ends_eV": {"r²SCAN": [0.44, 0.14]}, "top_over_the_lowest_form_eV": {"r²SCAN": 0.82}}, {"hop": 5, "between_forms": ["B", "E"], "atoms_that_move_A": [["H", 2.69]], "H_at_the_top": {"height_A": 0.11, "neighbours_A": {"Ir": [1.65, 1.67, 1.67]}, "next_atom_beyond_those_A": 2.71, "Voronoi_volume_A3": 9.2, "Bader_charge_e": -0.15}, "top_over_its_two_ends_eV": {"r²SCAN": [1.03, 0.36]}, "top_over_the_lowest_form_eV": {"r²SCAN": 1.03}}], "lowest_route_along_[1-10]": {"hops_in_a_repeat": 1, "repeat_A": {"[1-10]": 2.72, "[22-1]": 0.0}, "highest_hop": 1, "migration_barrier_eV": {"r²SCAN": 0.12, "PBEsol": 0.14, "RPBE": 0.11}}, "lowest_route_along_[22-1]": {"hops_in_a_repeat": 4, "repeat_A": {"[1-10]": 0.0, "[22-1]": 11.54}, "highest_hop": 5, "migration_barrier_eV": {"r²SCAN": 1.03, "PBEsol": 1.17, "RPBE": 0.96}}}], "result": {"in the perfect crystal": {"carried_in_r²SCAN_by": "H as an interstitial", "activation_energy_eV": {"r²SCAN": 0.3, "PBEsol": 0.43, "RPBE": 0.31}}, "along [1-10]": {"carried_in_r²SCAN_by": "H as an interstitial", "activation_energy_eV": {"r²SCAN": 0.12, "PBEsol": 0.14, "RPBE": 0.11}}, "along [22-1]": {"carried_in_r²SCAN_by": "H as an interstitial", "activation_energy_eV": {"r²SCAN": 1.03, "PBEsol": 1.17, "RPBE": 0.96}}, "segregation_energy_eV_negative_if_bound": {"r²SCAN": -0.8, "PBEsol": -0.77, "RPBE": -0.7}, "easiest_top_over_the_lowest_state_in_the_perfect_crystal_eV": {"r²SCAN": -0.68, "PBEsol": -0.63, "RPBE": -0.6}, "easiest_direction_less_the_perfect_crystal_eV": {"r²SCAN": -0.18, "PBEsol": -0.29, "RPBE": -0.2}, "agreement": "The methods agree on the sign. In r²SCAN, PBEsol and RPBE the activation energy is lower along the boundary. They span 0.11 eV, or 38% of the largest.", "with_the_segregation_energy_counted": {"about": "That difference plus the segregation energy is the change in the activation energy of the flux of H, while it's dilute and in equilibrium with the perfect crystal. A strongly bound one soon fills its sites, and then gains less.", "easiest_direction_less_the_perfect_crystal_eV": {"r²SCAN": -0.98, "PBEsol": -1.06, "RPBE": -0.91}, "agreement": "The methods agree on the sign. In r²SCAN, PBEsol and RPBE that flux has a lower activation energy along the boundary. They span 0.15 eV, or 14% of the largest."}, "log10_rates": {"about": "The common logarithm of (kT/h) exp(−E/kT), per second, with that activation energy as E. The prefactor is assumed, and entropies and correlation are left out, so it may be off by a few powers of ten.", "at_100_C": {"easiest direction": {"r²SCAN": 11.3, "PBEsol": 11.0, "RPBE": 11.4, "spread": 0.4}, "perfect crystal": {"r²SCAN": 8.8, "PBEsol": 7.1, "RPBE": 8.7, "spread": 1.7}}, "at_400_C": {"easiest direction": {"r²SCAN": 12.2, "PBEsol": 12.1, "RPBE": 12.3, "spread": 0.2}, "perfect crystal": {"r²SCAN": 10.9, "PBEsol": 9.9, "RPBE": 10.8, "spread": 1.0}}}}, "structures": {"of": "H as an interstitial, at the boundary, relaxed in r²SCAN", "cell_A": [[10.8752, 0.0, 0.0], [5.4376, 11.5349, 0.0], [0.0, 0.0, 23.2829]], "boundary_at_z_A": 11.64, "symbols": "Ir Ir Ir Ir Ir Ir Ir Ir Ir Ir Ir Ir Ir Ir Ir Ir Ir Ir Ir Ir Ir Ir Ir Ir Ir Ir Ir Ir Ir Ir Ir Ir Ir Ir Ir Ir Ir Ir Ir Ir Ir Ir Ir Ir Ir Ir Ir Ir Ir Ir Ir Ir Ir Ir Ir Ir Ir Ir Ir Ir Ir Ir Ir Ir Ir Ir Ir Ir Ir Ir Ir Ir Ir Ir Ir Ir Ir Ir Ir Ir Ir Ir Ir Ir Ir Ir Ir Ir Ir Ir Ir Ir Ir Ir Ir Ir Ir Ir Ir Ir Ir Ir Ir Ir Ir Ir Ir Ir Ir Ir Ir Ir Ir Ir Ir Ir Ir Ir Ir Ir Ir Ir Ir Ir Ir Ir Ir Ir Ir Ir Ir Ir Ir Ir Ir Ir Ir Ir Ir Ir Ir Ir Ir Ir Ir Ir Ir Ir Ir Ir Ir Ir Ir Ir Ir Ir Ir Ir Ir Ir Ir Ir Ir Ir Ir Ir Ir Ir Ir Ir Ir Ir Ir Ir Ir Ir Ir Ir Ir Ir Ir Ir Ir Ir Ir Ir Ir Ir Ir Ir Ir Ir Ir Ir Ir Ir Ir Ir Ir Ir H", "lowest_form_A": [[2.04, 9.46, 0.51], [0.68, 4.57, 0.57], [0.68, 0.23, 0.78], [0.68, 7.23, 1.7], [2.04, 2.5, 1.78], [2.04, 4.4, 21.48], [0.68, 8.8, 21.66], [2.04, 1.82, 22.41], [2.04, 6.69, 22.83], [4.76, 9.46, 0.51], [3.4, 4.57, 0.57], [3.4, 0.23, 0.78], [3.4, 7.23, 1.7], [4.76, 2.5, 1.78], [4.76, 4.4, 21.48], [3.4, 8.8, 21.66], [4.76, 1.82, 22.41], [4.76, 6.69, 22.83], [7.48, 9.46, 0.51], [6.12, 4.57, 0.57], [6.12, 0.23, 0.78], [6.12, 7.23, 1.7], [7.48, 2.5, 1.78], [7.48, 4.4, 21.48], [6.12, 8.8, 21.66], [7.48, 1.82, 22.41], [7.48, 6.69, 22.83], [10.2, 9.46, 0.51], [8.84, 4.57, 0.57], [8.84, 0.23, 0.78], [8.84, 7.23, 1.7], [10.2, 2.5, 1.78], [10.2, 4.4, 21.48], [8.84, 8.8, 21.66], [10.2, 1.82, 22.41], [10.2, 6.69, 22.83], [0.68, 9.69, 2.72], [2.04, 5.19, 2.88], [0.68, 0.72, 3.38], [2.04, 7.76, 3.96], [0.68, 3.27, 4.18], [2.04, 10.38, 4.89], [0.68, 5.84, 5.2], [2.04, 1.37, 5.62], [0.68, 8.44, 6.21], [2.04, 3.89, 6.46], [0.68, 10.97, 7.13], [2.04, 6.52, 7.49], [0.67, 1.96, 7.89], [2.04, 9.04, 8.52], [0.68, 4.58, 8.64], [2.04, 0.05, 9.4], [0.68, 7.13, 9.83], [2.04, 2.74, 10.02], [0.68, 9.7, 10.77], [0.68, 4.85, 11.19], [0.66, 2.16, 12.19], [2.04, 6.97, 12.2], [2.04, 11.32, 12.41], [2.04, 4.32, 13.35], [0.68, 9.04, 13.43], [2.04, 1.84, 14.37], [0.68, 6.36, 14.52], [2.04, 10.82, 15.03], [0.68, 3.77, 15.61], [2.04, 8.27, 15.82], [0.68, 1.16, 16.54], [2.04, 5.7, 16.84], [0.68, 10.17, 17.27], [2.04, 3.1, 17.86], [0.68, 7.64, 18.1], [2.04, 0.56, 18.78], [0.68, 5.02, 19.13], [2.04, 9.58, 19.55], [0.68, 2.49, 20.16], [2.04, 6.96, 20.28], [0.68, 11.44, 21.08], [3.4, 9.69, 2.72], [4.76, 5.19, 2.88], [3.4, 0.72, 3.38], [4.76, 7.77, 3.96], [3.4, 3.27, 4.18], [4.76, 10.38, 4.88], [3.4, 5.84, 5.2], [4.76, 1.36, 5.62], [3.4, 8.44, 6.21], [4.76, 3.89, 6.46], [3.4, 10.97, 7.13], [4.76, 6.52, 7.49], [3.4, 1.96, 7.89], [4.76, 9.04, 8.52], [3.4, 4.58, 8.64], [4.76, 0.09, 9.44], [3.4, 7.13, 9.83], [4.76, 2.73, 10.02], [3.4, 9.7, 10.77], [3.4, 4.85, 11.19], [3.42, 2.16, 12.19], [4.76, 6.98, 12.2], [4.76, 11.32, 12.41], [4.76, 4.31, 13.35], [3.4, 9.04, 13.44], [4.76, 1.84, 14.37], [3.4, 6.36, 14.52], [4.76, 10.82, 15.03], [3.4, 3.77, 15.61], [4.76, 8.27, 15.83], [3.4, 1.16, 16.54], [4.76, 5.7, 16.85], [3.4, 10.17, 17.27], [4.76, 3.1, 17.86], [3.4, 7.64, 18.1], [4.76, 0.56, 18.78], [3.4, 5.02, 19.13], [4.76, 9.58, 19.55], [3.4, 2.49, 20.16], [4.76, 6.96, 20.28], [3.4, 11.44, 21.08], [6.12, 9.69, 2.72], [7.48, 5.19, 2.88], [6.12, 0.72, 3.38], [7.48, 7.77, 3.96], [6.12, 3.27, 4.18], [7.48, 10.38, 4.88], [6.12, 5.84, 5.2], [7.48, 1.36, 5.62], [6.12, 8.44, 6.21], [7.48, 3.89, 6.46], [6.11, 10.97, 7.12], [7.48, 6.52, 7.48], [6.12, 1.95, 7.9], [7.48, 9.04, 8.51], [6.12, 4.58, 8.64], [7.48, 0.09, 9.44], [6.12, 7.12, 9.83], [7.48, 2.73, 10.02], [6.11, 9.68, 10.78], [6.12, 4.85, 11.19], [6.12, 2.09, 12.16], [7.48, 6.98, 12.2], [7.48, 11.3, 12.45], [7.48, 4.31, 13.35], [6.12, 9.04, 13.45], [7.48, 1.84, 14.37], [6.12, 6.36, 14.52], [7.48, 10.82, 15.04], [6.12, 3.77, 15.61], [7.48, 8.27, 15.83], [6.12, 1.16, 16.54], [7.48, 5.7, 16.85], [6.12, 10.17, 17.27], [7.48, 3.1, 17.86], [6.12, 7.64, 18.1], [7.48, 0.56, 18.79], [6.12, 5.02, 19.13], [7.48, 9.58, 19.55], [6.12, 2.49, 20.16], [7.48, 6.96, 20.28], [6.12, 11.44, 21.08], [8.84, 9.69, 2.72], [10.2, 5.19, 2.88], [8.83, 0.72, 3.38], [10.2, 7.76, 3.96], [8.84, 3.27, 4.18], [10.2, 10.38, 4.88], [8.84, 5.84, 5.2], [10.2, 1.36, 5.62], [8.84, 8.44, 6.21], [10.2, 3.89, 6.46], [8.84, 10.97, 7.12], [10.2, 6.52, 7.49], [8.83, 1.95, 7.9], [10.2, 9.04, 8.52], [8.84, 4.58, 8.64], [10.2, 0.09, 9.44], [8.84, 7.12, 9.83], [10.19, 2.73, 10.02], [8.85, 9.68, 10.78], [8.84, 4.85, 11.19], [8.84, 2.09, 12.16], [10.2, 6.98, 12.2], [10.2, 11.32, 12.41], [10.19, 4.32, 13.35], [8.84, 9.04, 13.45], [10.19, 1.84, 14.37], [8.84, 6.36, 14.52], [10.2, 10.82, 15.03], [8.84, 3.77, 15.61], [10.2, 8.27, 15.83], [8.83, 1.16, 16.54], [10.2, 5.7, 16.85], [8.84, 10.17, 17.27], [10.2, 3.1, 17.86], [8.84, 7.64, 18.1], [10.2, 0.56, 18.78], [8.84, 5.02, 19.13], [10.2, 9.58, 19.55], [8.84, 2.49, 20.16], [10.2, 6.96, 20.28], [8.84, 11.44, 21.08], [2.02, 0.95, 10.9]], "top_of_the_easiest_route_A": [[2.04, 9.46, 0.51], [0.68, 4.57, 0.57], [0.68, 0.23, 0.78], [0.68, 7.23, 1.7], [2.04, 2.5, 1.78], [2.04, 4.4, 21.48], [0.68, 8.8, 21.66], [2.04, 1.82, 22.41], [2.04, 6.69, 22.83], [4.76, 9.46, 0.51], [3.4, 4.57, 0.57], [3.4, 0.23, 0.78], [3.4, 7.23, 1.7], [4.76, 2.5, 1.78], [4.76, 4.4, 21.48], [3.4, 8.8, 21.66], [4.76, 1.82, 22.41], [4.76, 6.69, 22.83], [7.48, 9.46, 0.51], [6.12, 4.57, 0.57], [6.12, 0.23, 0.78], [6.12, 7.23, 1.7], [7.48, 2.5, 1.78], [7.48, 4.4, 21.48], [6.12, 8.8, 21.66], [7.48, 1.82, 22.41], [7.48, 6.69, 22.83], [10.2, 9.46, 0.51], [8.84, 4.57, 0.57], [8.84, 0.23, 0.78], [8.84, 7.23, 1.7], [10.2, 2.5, 1.78], [10.2, 4.4, 21.48], [8.84, 8.8, 21.66], [10.2, 1.82, 22.41], [10.2, 6.69, 22.83], [0.68, 9.7, 2.72], [2.04, 5.19, 2.88], [0.68, 0.72, 3.38], [2.04, 7.77, 3.96], [0.68, 3.28, 4.18], [2.04, 10.38, 4.89], [0.68, 5.85, 5.2], [2.04, 1.37, 5.62], [0.68, 8.45, 6.21], [2.04, 3.9, 6.45], [0.68, 10.98, 7.13], [2.04, 6.53, 7.49], [0.68, 1.96, 7.89], [2.04, 9.05, 8.52], [0.68, 4.58, 8.63], [2.04, 0.11, 9.43], [0.68, 7.14, 9.84], [2.04, 2.73, 10.01], [0.67, 9.76, 10.75], [0.68, 4.83, 11.18], [0.68, 2.11, 12.15], [2.04, 6.88, 12.22], [2.04, 11.35, 12.43], [2.04, 4.28, 13.35], [0.65, 9.04, 13.45], [2.04, 1.82, 14.36], [0.68, 6.34, 14.54], [2.04, 10.82, 15.03], [0.68, 3.76, 15.6], [2.04, 8.26, 15.83], [0.68, 1.15, 16.54], [2.04, 5.69, 16.85], [0.68, 10.16, 17.27], [2.04, 3.09, 17.86], [0.68, 7.64, 18.1], [2.04, 0.56, 18.78], [0.68, 5.01, 19.13], [2.04, 9.58, 19.55], [0.68, 2.49, 20.16], [2.04, 6.96, 20.28], [0.68, 11.44, 21.08], [3.4, 9.7, 2.72], [4.76, 5.19, 2.88], [3.4, 0.72, 3.38], [4.76, 7.77, 3.96], [3.4, 3.28, 4.18], [4.76, 10.38, 4.89], [3.4, 5.85, 5.2], [4.76, 1.37, 5.62], [3.4, 8.45, 6.21], [4.76, 3.9, 6.45], [3.4, 10.98, 7.13], [4.76, 6.53, 7.49], [3.4, 1.96, 7.89], [4.76, 9.05, 8.51], [3.4, 4.59, 8.63], [4.76, 0.11, 9.42], [3.4, 7.13, 9.83], [4.76, 2.73, 10.01], [3.41, 9.76, 10.75], [3.4, 4.82, 11.18], [3.4, 2.11, 12.15], [4.77, 6.93, 12.22], [4.77, 11.34, 12.42], [4.76, 4.3, 13.35], [3.42, 9.03, 13.46], [4.76, 1.83, 14.36], [3.4, 6.33, 14.54], [4.76, 10.81, 15.02], [3.4, 3.76, 15.6], [4.76, 8.26, 15.83], [3.4, 1.15, 16.54], [4.76, 5.69, 16.85], [3.4, 10.16, 17.26], [4.76, 3.09, 17.85], [3.4, 7.64, 18.1], [4.76, 0.56, 18.78], [3.4, 5.01, 19.13], [4.76, 9.58, 19.55], [3.4, 2.49, 20.16], [4.76, 6.95, 20.28], [3.4, 11.44, 21.08], [6.12, 9.7, 2.72], [7.48, 5.19, 2.88], [6.12, 0.72, 3.38], [7.48, 7.77, 3.96], [6.12, 3.28, 4.18], [7.48, 10.38, 4.89], [6.12, 5.85, 5.2], [7.48, 1.37, 5.61], [6.12, 8.45, 6.21], [7.48, 3.9, 6.45], [6.12, 10.98, 7.13], [7.48, 6.53, 7.49], [6.12, 1.96, 7.89], [7.48, 9.05, 8.52], [6.12, 4.58, 8.63], [7.48, 0.11, 9.42], [6.12, 7.14, 9.85], [7.48, 2.74, 10.01], [6.12, 9.73, 10.76], [6.12, 4.84, 11.18], [6.12, 2.11, 12.15], [7.48, 6.96, 12.21], [7.48, 11.32, 12.42], [7.48, 4.31, 13.35], [6.12, 9.04, 13.42], [7.48, 1.83, 14.36], [6.12, 6.35, 14.53], [7.48, 10.81, 15.03], [6.12, 3.76, 15.61], [7.48, 8.26, 15.83], [6.12, 1.15, 16.54], [7.48, 5.69, 16.85], [6.12, 10.16, 17.26], [7.48, 3.09, 17.85], [6.12, 7.64, 18.1], [7.48, 0.56, 18.78], [6.12, 5.01, 19.14], [7.48, 9.58, 19.54], [6.12, 2.49, 20.16], [7.48, 6.95, 20.28], [6.12, 11.44, 21.08], [8.84, 9.7, 2.72], [10.2, 5.19, 2.88], [8.84, 0.72, 3.38], [10.2, 7.77, 3.96], [8.84, 3.28, 4.18], [10.2, 10.38, 4.89], [8.84, 5.85, 5.2], [10.2, 1.37, 5.61], [8.84, 8.45, 6.21], [10.2, 3.9, 6.45], [8.84, 10.98, 7.13], [10.2, 6.53, 7.49], [8.84, 1.96, 7.89], [10.2, 9.05, 8.51], [8.84, 4.58, 8.63], [10.2, 0.11, 9.42], [8.84, 7.14, 9.84], [10.19, 2.73, 10.01], [8.84, 9.73, 10.76], [8.84, 4.84, 11.18], [8.84, 2.11, 12.15], [10.18, 6.94, 12.21], [10.19, 11.33, 12.42], [10.19, 4.3, 13.35], [8.84, 9.04, 13.42], [10.2, 1.83, 14.36], [8.84, 6.34, 14.53], [10.2, 10.81, 15.02], [8.84, 3.76, 15.6], [10.2, 8.26, 15.83], [8.84, 1.15, 16.54], [10.2, 5.69, 16.85], [8.84, 10.16, 17.26], [10.2, 3.09, 17.85], [8.84, 7.64, 18.1], [10.2, 0.56, 18.78], [8.84, 5.01, 19.14], [10.2, 9.58, 19.55], [8.84, 2.49, 20.16], [10.2, 6.95, 20.28], [8.84, 11.44, 21.08], [2.21, 8.64, 12.1]]}, "run_times": ["search for forms and paths on the learned potential PET-MAD, 13 runs (108 to 201 atoms): 3 to 545 s each on 8 vCPUs (AMD EPYC, Intel Xeon).", "search for forms and paths on the learned potential PET-MAD (201 atoms): 9,799 s on 16 vCPUs (AMD EPYC).", "r²SCAN relaxations of forms, paths and saddles in the DFT code, 27 runs (200 to 201 atoms): 231 to 5,395 s each on 16 vCPUs (AMD EPYC, AMD EPYC 9755, Intel Xeon, Intel Xeon 6975P-C).", "r²SCAN single point, with a search for lower electronic states, in the DFT code, 11 runs (200 to 201 atoms): 73 to 85 s each on one H100.", "PBEsol stresses of the perfect crystal, for its lattice, in the DFT code (1 atoms): 5 s on 16 vCPUs (AMD EPYC).", "PBEsol single point, with a search for lower electronic states, in the DFT code, 8 runs (108 to 201 atoms): 21 to 47 s each on one H100.", "RPBE stresses of the perfect crystal, for its lattice, in the DFT code (1 atoms): 5 s on 16 vCPUs (AMD EPYC).", "RPBE single point, with a search for lower electronic states, in the DFT code, 7 runs (108 to 201 atoms): 25 to 45 s each on one H100.", "r²SCAN single point, with a search for lower electronic states, in the DFT code, 2 runs (108 to 200 atoms): 49 to 76 s each on one H200.", "r²SCAN relaxations of forms, paths and saddles in the DFT code, 4 runs (108 to 109 atoms): 270 to 556 s each on 8 vCPUs (AMD EPYC, Intel Xeon).", "r²SCAN single point, with a search for lower electronic states, in the DFT code, 4 runs (108 to 109 atoms): 322 to 1,047 s each on 16 vCPUs (AMD EPYC, Intel Xeon).", "PBEsol single point, with a search for lower electronic states, in the DFT code (109 atoms): 153 s on 16 vCPUs (Intel Xeon 6975P-C).", "RPBE single point, with a search for lower electronic states, in the DFT code, 2 runs (109 atoms): 150 to 152 s each on 16 vCPUs (Intel Xeon 6975P-C).", "PBEsol single point, with a search for lower electronic states, in the DFT code (108 atoms): 20 s on one H200.", "RPBE single point, with a search for lower electronic states, in the DFT code (108 atoms): 27 s on one H200."]}